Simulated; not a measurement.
{"formula": "La3Ga2", "space_group": "C2/c", "property": "magnetic ground state among collinear orders", "method": {"name": "r²SCAN", "program": "dft", "known_error": "On metals with no moment on V to Ni or in an f shell in our tests, it told rightly whether a magnet has a net moment or is an antiferromagnet in 4 of 7, gave moments to 7 of 18 that have no magnetic order, and made weak magnets' moments several times too large. Its competing phases and elements may have used any of our builds. Put on one zero, their energies agreed within 0.13 meV per atom in nine of ten, but about one magnetic run in fifty ended in another state."}, "notes": ["The moments are spins alone, and a site's is that within a sphere whose radius is about 0.4 of its atom's shortest bond.", "A label such as La1 counts that element's sites, in the structure's order."], "caution": "Some of these results are doubtful; see the notes after them.", "structure": {"cell": {"a": 8.347, "b": 8.468, "c": 8.462, "beta": 109.23}, "sites": [["La", "4e", 0, 0.1651, 0.25], ["La", "8f", 0.2041, 0.4554, 0.9865], ["Ga", "8f", 0.0982, 0.2121, 0.6554]], "relaxed_in": "r²SCAN", "starting_structure": "a guess, made by putting other elements into another crystal's structure, and relaxing or resizing it with learned potentials"}, "values": {"magnetic_order": "ferromagnetic", "kind_of_order_is_decided_in_this_method": false, "net_moment_μB_per_formula_unit": 0.58, "magnetisation_T": 0.048, "site_moments_μB": {"La1": 0.08, "La2": 0.08}, "spin_polarisation_at_fermi_level_percent": -1, "list_of_orders": [{"order": "parallel spins", "energy_meV_per_magnetic_atom": 0}, {"order": "no moments", "energy_meV_per_magnetic_atom": 11.8}]}, "ground_state": {"method": "r²SCAN", "program": "dft", "energy_above_hull_meV_per_atom": 1}, "notes_on_the_results": {"notes": ["By their coarse meshes of k-points, the list's energies can be several meV off.", "The polarisation is averaged over about 0.1 eV, and is negative since it favours the minority spin.", "Learned potentials relaxed some other structures of this formula and put them higher, and DFT didn't calculate them, so one may still be lower.", "The magnetic order is undecided, since a rougher run with opposed spins, which are slight within the atomic spheres, ended near or below parallel spins and wasn't followed up. The values are for the lowest of the other states. DFT often gives a metal weak moments that the real one lacks, so this one's may not be real.", "No state is clearly lower than this one, of those found from eight collinear starts. The list's distances and energies, per La, are from rougher runs with fewer k-points, on the structure relaxed from parallel spins. With the two compared states relaxed and with the full k-points, the best other state lies 7.7 meV per La higher. One rougher run, whose opposed spins are slight within the atomic spheres, ended 0.9 meV per La above parallel spins, and isn't counted among the other states. So parallel spins may lead by less or not at all."]}}